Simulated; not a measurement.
{"formula": "MgPdIn2", "space_group": "Cmcm", "property": "orbital make-up of the electronic states", "method": {"name": "r²SCAN, with Löwdin's projections of the states", "program": "our DFT code", "known_error": "In our tests on 61 crystals, our DFT code and VASP agreed within 0.05 eV on a centre and 1 point on a share nine times in ten, but another choice of orbitals often changes a share by 10 to 60% of itself, and typically moves a centre by 0.1 eV, or by 0.3 for an early metal's d and 0.7 for a metal's p."}, "notes": ["Our DFT code projects the states on free atoms' orbitals, made orthogonal by Löwdin's method, and our own script averages over energy, so counts and shares are approximate.", "A shell's centre is the mean energy of the middle 80% of its filled states, over all its element's atoms, and its marks are the means around their 10% and 90% points. Its count includes its share of the bonds, so a formally empty shell has one too.", "Energies are from the Fermi level, and states are counted down to −12 eV, or −17 for In 5s and In 5p. A shell may have gaps between its marks, so its centre is a mean and needn't be a level. Weight in a distant band can pull a mark far out, and the centre too.", "Densities of states are of both spins, and are converged to about 5%, except beside narrow peaks and in dips. Those at the Fermi level are averaged over about 0.1 eV, so beside a steep edge they take in its tail.", "The rest of the states lies in shells that aren't named, such as most elements' outer s, or in no orbital, as between the atoms. Most metals' empty p shells aren't projected on, so their neighbours' counts and shares take in part of that weight.", "These states are calculated without spin–orbit coupling, which would split In 5p."], "values": {"filled_shells": {"Pd 4d": {"electrons_per_atom": 9.4, "centre_eV": -3.48, "lower_mark_eV": -4.6, "upper_mark_eV": -2.3}, "In 5s": {"electrons_per_atom": 1.2, "centre_eV": -5.8, "lower_mark_eV": -8.7, "upper_mark_eV": -1.6}, "In 5p": {"electrons_per_atom": 2.4, "centre_eV": -3.27, "lower_mark_eV": -7.2, "upper_mark_eV": -0.6}}, "states_at_the_fermi_level_per_eV_per_atom": 0.29, "mean_states_per_eV_per_atom_in_ranges_from_the_fermi_level": {"−1.5 to 0 eV": 0.35, "−0.3 to 0 eV": 0.31, "0 to 0.3 eV": 0.28, "0 to 1.5 eV": 0.26}, "shares_at_the_fermi_level_percent": {"In 5p": 56, "In 5s": 13, "Pd 4d": 11, "the rest": 20}, "states_at_the_fermi_level_per_eV_per_atom_of_its_element": {"Pd 4d": 0.13, "In 5s": 0.076, "In 5p": 0.33}}, "structure": {"cell": {"a": 3.609, "b": 10.253, "c": 8.777}, "sites": [["Mg", "4c", 0, 0.0561, 0.25], ["Pd", "4c", 0, 0.7661, 0.25], ["In", "8f", 0, 0.3632, 0.0426]], "relaxed_in": "r²SCAN", "starting_structure": "a guess, made by putting other elements into another crystal's structure, and relaxing or resizing it with learned potentials"}, "ground_state": {"method": "r²SCAN", "program": "our DFT code", "energy_above_hull_meV_per_atom": 0, "magnetic_order": "none"}, "notes_on_the_results": {"notes": ["Within 1.5 eV of the Fermi level the density of states, per eV and atom and averaged over about 0.1 eV, is highest (0.41) at −0.75 eV. Within 1.5 eV of the Fermi level it is lowest (0.21) at +1.00 eV."]}, "run_times": {"this_property": ["Our DFT code, r²SCAN single point with density of states (8 atoms, 400 k-points, 2,888-point k-mesh for the density of states): 32 s on 16 vCPUs (AMD EPYC)."]}}